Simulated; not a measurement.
{"series": "Adsorption of compounds of S on bare anatase TiO₂(101)", "what_changes": "the ligands", "about": "These values are gathered from the members' own records, and the series may have further members that aren't given here. A pair of members is compared in the methods that have both. The methods disagree on it if two put it in opposite orders, each by more than any stated margin, and it's otherwise too close to tell if one is within that margin. Signs are counted likewise. A percentage is null where the mean size is within the margin. Agreement between methods doesn't show that they're right.", "quantities": [{"quantity": "adsorption energy, in eV", "methods_and_checks": ["Plane-wave PAW DFT, with one adsorbate in a periodic slab's cell. A learned potential proposed the poses, r²SCAN+rVV10 relaxed the best, and the other functionals took its lowest structure, which they relaxed again on metals and left as it was elsewhere, so another form may be lower in them. Each value is for the lowest structure found in which the adsorbate stays whole, counted from the clean slab and the free adsorbate, and is negative for binding. A member that reacted in every start, or in effect in its lowest structure, is missing. Reactions weren't searched for and no barrier was calculated, so a member with no remark on a lower product may be only metastable too. Members can also differ in their cell, as each one's coverage shows, and unlike surfaces in their slab's thickness and in how fully they're ended."], "members": [{"member": "SOCl2", "note": "0.9 per nm²; O bonded to the surface's Ti at 2.30 Å; its class is unchecked against measurements", "r²SCAN+rVV10": -0.83, "rev-vdW-DF2": -0.67, "RPBE-D3": -0.53, "HSE06-D3": -0.91, "ωB97M-V": -0.89}, {"member": "SF4", "note": "0.9 per nm²; F bonded to the surface's Ti at 2.17 Å; the search also met a lower product of a reaction, at -1.17 eV in r²SCAN+rVV10; its class is unchecked against measurements", "r²SCAN+rVV10": -0.7, "rev-vdW-DF2": -0.53, "RPBE-D3": -0.35, "HSE06-D3": -0.61, "ωB97M-V": -0.67}, {"member": "SF6", "note": "0.9 per nm²; F bonded to the surface's Ti at 2.52 Å; its class is unchecked against measurements", "r²SCAN+rVV10": -0.36, "rev-vdW-DF2": -0.23, "RPBE-D3": -0.2, "HSE06-D3": -0.33, "ωB97M-V": -0.35}], "agreement": {"margin": 0.05, "all methods": {"on_each_member's_sign": {"agree": 3, "disagree": 0}, "on_each_pair's_order": {"agree": 3, "disagree": 0}}, "rev-vdW-DF2 against r²SCAN+rVV10": {"on_each_member's_sign": {"agree": 3, "disagree": 0}, "on_each_pair's_order": {"agree": 3, "disagree": 0}, "mean_difference": 0.153, "mean_absolute_difference_as_percent_of_the_mean_size": 24.3, "mean_absolute_difference_in_changes_between_members_as_percent_of_their_mean_size": 8.5}, "RPBE-D3 against r²SCAN+rVV10": {"on_each_member's_sign": {"agree": 3, "disagree": 0}, "on_each_pair's_order": {"agree": 3, "disagree": 0}, "mean_difference": 0.27, "mean_absolute_difference_as_percent_of_the_mean_size": 42.9, "mean_absolute_difference_in_changes_between_members_as_percent_of_their_mean_size": 40.4}, "HSE06-D3 against r²SCAN+rVV10": {"on_each_member's_sign": {"agree": 3, "disagree": 0}, "on_each_pair's_order": {"agree": 3, "disagree": 0}, "mean_difference": 0.0133, "mean_absolute_difference_as_percent_of_the_mean_size": 10.6, "mean_absolute_difference_in_changes_between_members_as_percent_of_their_mean_size": 36.2}, "ωB97M-V against r²SCAN+rVV10": {"on_each_member's_sign": {"agree": 3, "disagree": 0}, "on_each_pair's_order": {"agree": 3, "disagree": 0}, "mean_difference": -0.00667, "mean_absolute_difference_as_percent_of_the_mean_size": 5.3, "mean_absolute_difference_in_changes_between_members_as_percent_of_their_mean_size": 19.1}}}]}